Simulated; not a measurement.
{"series": "Thermal ALD on Ru(10-15) with NH3", "what_changes": "the metal's precursor", "about": "These values are gathered from the members' own records, and the series may have further members that aren't given here. A pair of members is compared in the methods that have both. The methods disagree on it if two put it in opposite orders, each by more than any stated margin, and it's otherwise too close to tell if one is within that margin. Signs are counted likewise. A percentage is null where the mean size is within the margin. Agreement between methods doesn't show that they're right.", "quantities": [{"quantity": "the lowest temperature at which the film grows, limited or not, in K", "methods_and_checks": ["Our own mean-field simulations of thermal ALD on one face of the film, every 25 °C from 50 to 650 °C, with rate constants from plane-wave DFT: rev-vdW-DF2's structures and vibrations, and each functional's single points. The model has only the film's own surface and buries free carbon only where a quantity says so, so it can miss the decomposition that ends a real window. It assumes that by-products never return, so that an uphill cycle can run, that a dose of Si or B limits itself, and that just one layer of a compound film can react in a cycle, and mixes freely. It also assumes that H and a co-reactant's own species don't crowd the precursor's, though in DFT's layers they do. Many windows rest on that, so a note gives rev-vdW-DF2's value with shared crowding where it differs. Each cycle has its own list of steps, whose choice can change a carbon-bearing precursor's growth hundreds of times, and decide whether there is any. A full layer can jam, since a step's products need their whole size in it, which can give a false lack of growth. Growth can be very sensitive to those sizes: making one residue 7% smaller cut one cycle's a hundredfold, and giving fragments that differ only in H their own sizes, in place of one, moved some onsets by over 200 K, in several functionals alike. Growth counts as the film's where it's near its composition, the precursor doesn't go on depositing with its residues, and no one foreign solid stays favoured, with over one atom a nm² of its foreign elements on the face, through all the doses (in unlimited growth, the precursor's) of the last cycle, or of most of the last ones where they swing. One usually is after some dose, so a real film may be impure. Growth doesn't count as self-limited where a longer dose of the precursor, or of a co-reactant with Al or Zn, was found to raise the deposit steeply, to several layers. All four functionals put every checked deposition from a halide, a carbonyl or RuO4 too far uphill, by about half of its enthalpy's mean size, so a lack of growth, or etching, may be false even where they agree. This model missed our pass mark against published processes (70% of each outcome right, and temperatures within 50 K, better than guessing their median and 75% in order). So did an earlier version, whose cases guided its changes. It ran at its own doses, on flat faces, and is fitted to no case, but wasn't built blind to any. Growth counted, self-limited or not, at any temperature that the paper tried, unless one foreign solid stayed favoured. The figures are rev-vdW-DF2's. Its new cases are too few for a pass. Of 6 processes that grew the metal, it grew it in 3, but all of those are just old cases with one more dose. In 6 that grew an oxide or a nitride, it grew no metal, but nothing else either. For 7 precursors, its temperatures of decomposition were a mean 219 K from the published ones (42% of the absolute temperature; +162 K with its sign), or 120 K (23%; +40 K) if their carbon can become graphite, against 85 K for guessing their median. Many of the published ones are only upper bounds, and one is disputed. On the old cases, which are no test of the changes, it grew the metal in 19 of the 24 that did (RPBE in 4, and rev-vdW-DF2 in 2 if every adsorbate crowds every other), and wrongly in 3 of the 11 that didn't. It was off by 78 K (16%; +58 K) in 18 lowest reported temperatures of growth, against 47 K for guessing, and by 267 K (50%; +255 K) in 8 of decomposition, or 126 K (24%; +37 K) with graphite, against 86 K. Temperatures outside 50 to 650 °C count as those ends, and without graphite 9 of the 15 precursors didn't decompose below 650 °C. Most of the processes that grew the metal burn the ligands of Ru, Rh or Ir, and none confirms the model's growth from a chloride, or of a silicide or an aluminide. The model also missed our pass mark on published processes for Co, Cu, Ni, Pt, W and four nitrides, with no silicide or aluminide among them. They were listed beforehand, but the model was then changed after runs on closely related cycles, and a few weren't calculated. In rev-vdW-DF2 it grew the metal in 13 of 15 that did (7 if every adsorbate crowds every other, and 4 in RPBE), though two of those were only a Cu precursor's own decomposition. The count stayed at 13 until more of nitrogen's steps were added, which made it 14, but that came after these results had been seen, so the gain is no test. It grew the metal in just 2 of 12 more that had been set aside as poorer tests. It grew a conducting nitride in 2 of 10 that did, and only from 450 °C. Of 28 that gave an oxide, another nitride or nothing, it wrongly grew the conductor in 11 (4 with that crowding), and nothing in 14. With O₂ or O₃ as the only co-reactant, all 12 processes of Co, Cu, Ni and W really gave oxides, but it gave the metal in 7. It was off by a mean 122 K (23% of the absolute temperature; +89 K with its sign) in 11 lowest reported temperatures of growth, most of all on the nitrides, against 79 K for guessing their median. In 11 temperatures of decomposition, many only bounds and none on Cu or Ni, it was off by 264 K (51%; +264 K), or 135 K (26%; +84 K) with graphite, against 66 K. Those figures count as 650 °C the 2 that didn't grow below that, and the 7 that didn't decompose (1 with graphite)."], "members": [{"member": "Ru(C2H5)Cp(CO)2", "note": "With shared crowding, 898 K. The cycles already deposit from 723 K in rev-vdW-DF2 (solid C), 748 K in r²SCAN+rVV10 (solid C) and 698 K in optB88-vdW (solid C), and only the favouring of that solid keeps this from counting. How much of it would form wasn't calculated. In the model all sites are alike, and each fragment and top has the best place that was found, so on this face every site can act as the step's edge, and the terraces have no paths of their own. As the precursor lands, a ligand already lets go of much of its hold on the metal, so its binding includes that, and its first barriers aren't those of the whole molecule. Whether a search finds such a form is partly chance, and can make similar precursors' binding differ by over 2 eV. The precursor's carbon has no sink in the model's main runs, so any that stays shuts the face, and limits the growth by assumption. A lack of deposition by the precursor alone, or a window's upper end, is therefore no sign that it's stable. In the other limit, if its carbon can also become graphite with no barrier, which may be too easy, the precursor alone first goes on depositing at 300 °C in rev-vdW-DF2.", "rev-vdW-DF2": 773.0, "r²SCAN+rVV10": 773.0, "optB88-vdW": 748.0, "RPBE": 673.0}, {"member": "Ru(C6H6)(chd)", "note": "With shared crowding, 898 K. The cycles already deposit from 698 K in rev-vdW-DF2 (solid C), 748 K in r²SCAN+rVV10 (solid C) and 673 K in optB88-vdW (solid C), and only the favouring of that solid keeps this from counting. How much of it would form wasn't calculated. In the model all sites are alike, and each fragment and top has the best place that was found, so on this face every site can act as the step's edge, and the terraces have no paths of their own. As the precursor lands, a ligand already lets go of much of its hold on the metal, so its binding includes that, and its first barriers aren't those of the whole molecule. Whether a search finds such a form is partly chance, and can make similar precursors' binding differ by over 2 eV. The precursor's carbon has no sink in the model's main runs, so any that stays shuts the face, and limits the growth by assumption. A lack of deposition by the precursor alone, or a window's upper end, is therefore no sign that it's stable. In the other limit, if its carbon can also become graphite with no barrier, which may be too easy, the precursor alone first goes on depositing at 300 °C in rev-vdW-DF2.", "rev-vdW-DF2": 773.0, "r²SCAN+rVV10": 773.0, "optB88-vdW": 748.0, "RPBE": 423.0}, {"member": "Ru(CH2CHCHCH2)(PhEt)", "note": "With shared crowding, none. The cycles already deposit from 723 K in rev-vdW-DF2 (solid C), 748 K in r²SCAN+rVV10 (solid C) and 673 K in optB88-vdW (solid C), and only the favouring of that solid keeps this from counting. How much of it would form wasn't calculated. In the model all sites are alike, and each fragment and top has the best place that was found, so on this face every site can act as the step's edge, and the terraces have no paths of their own. As the precursor lands, a ligand already lets go of much of its hold on the metal, so its binding includes that, and its first barriers aren't those of the whole molecule. Whether a search finds such a form is partly chance, and can make similar precursors' binding differ by over 2 eV. The precursor's carbon has no sink in the model's main runs, so any that stays shuts the face, and limits the growth by assumption. A lack of deposition by the precursor alone, or a window's upper end, is therefore no sign that it's stable. In the other limit, if its carbon can also become graphite with no barrier, which may be too easy, the precursor alone first goes on depositing at 625 °C in rev-vdW-DF2. At 500 °C in r²SCAN+rVV10 the cycles don't settle, but swing, and their mean is given. Such swings need the model's uniform layer, and may not be real.", "rev-vdW-DF2": 773.0, "r²SCAN+rVV10": 773.0, "optB88-vdW": 748.0, "RPBE": 648.0}, {"member": "Ru(EtCp)(dmpd)", "note": "With shared crowding, 898 K. The cycles already deposit from 748 K in rev-vdW-DF2 (solid C) and 723 K in optB88-vdW (solid C), and only the favouring of that solid keeps this from counting. How much of it would form wasn't calculated. In the model all sites are alike, and each fragment and top has the best place that was found, so on this face every site can act as the step's edge, and the terraces have no paths of their own. As the precursor lands, a ligand already lets go of much of its hold on the metal, so its binding includes that, and its first barriers aren't those of the whole molecule. Whether a search finds such a form is partly chance, and can make similar precursors' binding differ by over 2 eV. The precursor's carbon has no sink in the model's main runs, so any that stays shuts the face, and limits the growth by assumption. A lack of deposition by the precursor alone, or a window's upper end, is therefore no sign that it's stable. In the other limit, if its carbon can also become graphite with no barrier, which may be too easy, the precursor alone first goes on depositing at 275 °C in rev-vdW-DF2.", "rev-vdW-DF2": 773.0, "r²SCAN+rVV10": 773.0, "optB88-vdW": 748.0, "RPBE": 698.0}, {"member": "Ru(EtCp)2", "note": "With shared crowding, 898 K. The cycles already deposit from 748 K in rev-vdW-DF2 (solid C) and 723 K in optB88-vdW (solid C), and only the favouring of that solid keeps this from counting. How much of it would form wasn't calculated. In the model all sites are alike, and each fragment and top has the best place that was found, so on this face every site can act as the step's edge, and the terraces have no paths of their own. As the precursor lands, a ligand already lets go of much of its hold on the metal, so its binding includes that, and its first barriers aren't those of the whole molecule. Whether a search finds such a form is partly chance, and can make similar precursors' binding differ by over 2 eV. The precursor's carbon has no sink in the model's main runs, so any that stays shuts the face, and limits the growth by assumption. A lack of deposition by the precursor alone, or a window's upper end, is therefore no sign that it's stable. In the other limit, if its carbon can also become graphite with no barrier, which may be too easy, the precursor alone first goes on depositing at 300 °C in rev-vdW-DF2.", "rev-vdW-DF2": 773.0, "r²SCAN+rVV10": 773.0, "optB88-vdW": 748.0, "RPBE": 773.0}, {"member": "Ru(Me-amd)2(CO)2", "note": "With shared crowding, 873 K. How much of it would form wasn't calculated. In the model all sites are alike, and each fragment and top has the best place that was found, so on this face every site can act as the step's edge, and the terraces have no paths of their own. As the precursor lands, a ligand already lets go of much of its hold on the metal, so its binding includes that, and its first barriers aren't those of the whole molecule. Whether a search finds such a form is partly chance, and can make similar precursors' binding differ by over 2 eV. The precursor's carbon has no sink in the model's main runs, so any that stays shuts the face, and limits the growth by assumption. A lack of deposition by the precursor alone, or a window's upper end, is therefore no sign that it's stable. In the other limit, if its carbon can also become graphite with no barrier, which may be too easy, the precursor alone first goes on depositing at 125 °C in rev-vdW-DF2. Growth counts as self-limited at 375 to 650 °C in rev-vdW-DF2; 75 to 125 and 325 to 650 °C in optB88-vdW; 275 to 650 °C in RPBE, though it's unlimited at a lower temperature. Only thresholds tell the two apart, so it may still rise in step with the dose. At 125 °C in optB88-vdW the cycles don't settle, but swing, and their mean is given. Such swings need the model's uniform layer, and may not be real.", "rev-vdW-DF2": 723.0, "r²SCAN+rVV10": 748.0, "optB88-vdW": 723.0}, {"member": "Ru(PhEt)(chd)", "note": "None up to 923 K in optB88-vdW. With shared crowding, none. How much of it would form wasn't calculated. In the model all sites are alike, and each fragment and top has the best place that was found, so on this face every site can act as the step's edge, and the terraces have no paths of their own. As the precursor lands, a ligand already lets go of much of its hold on the metal, so its binding includes that, and its first barriers aren't those of the whole molecule. Whether a search finds such a form is partly chance, and can make similar precursors' binding differ by over 2 eV. The precursor's carbon has no sink in the model's main runs, so any that stays shuts the face, and limits the growth by assumption. A lack of deposition by the precursor alone, or a window's upper end, is therefore no sign that it's stable. In the other limit, if its carbon can also become graphite with no barrier, which may be too easy, the precursor alone first goes on depositing at 275 °C in rev-vdW-DF2. Only thresholds tell the two apart, so it may still rise in step with the dose. At 500 °C in r²SCAN+rVV10 the cycles don't settle, but swing, and their mean is given. Such swings need the model's uniform layer, and may not be real.", "rev-vdW-DF2": 773.0, "r²SCAN+rVV10": 773.0, "RPBE": 423.0}, {"member": "Ru(acac)2(CO)2", "note": "None up to 923 K in RPBE. With shared crowding, 873 K. The cycles already deposit from 698 K in rev-vdW-DF2 (solid C), 748 K in r²SCAN+rVV10 (solid C) and 698 K in optB88-vdW (solid C), and only the favouring of that solid keeps this from counting. How much of it would form wasn't calculated. In the model all sites are alike, and each fragment and top has the best place that was found, so on this face every site can act as the step's edge, and the terraces have no paths of their own. The precursor's carbon has no sink in the model's main runs, so any that stays shuts the face, and limits the growth by assumption. A lack of deposition by the precursor alone, or a window's upper end, is therefore no sign that it's stable. In the other limit, if its carbon can also become graphite with no barrier, which may be too easy, the precursor alone first goes on depositing at 250 °C in rev-vdW-DF2.", "rev-vdW-DF2": 748.0, "r²SCAN+rVV10": 773.0, "optB88-vdW": 723.0}, {"member": "Ru(acac)3", "note": "With shared crowding, 873 K. The cycles already deposit from 723 K in rev-vdW-DF2 (solid C) and 698 K in optB88-vdW (solid C), and only the favouring of that solid keeps this from counting. How much of it would form wasn't calculated. In the model all sites are alike, and each fragment and top has the best place that was found, so on this face every site can act as the step's edge, and the terraces have no paths of their own. As the precursor lands, a ligand already lets go of much of its hold on the metal, so its binding includes that, and its first barriers aren't those of the whole molecule. Whether a search finds such a form is partly chance, and can make similar precursors' binding differ by over 2 eV. The precursor's carbon has no sink in the model's main runs, so any that stays shuts the face, and limits the growth by assumption. A lack of deposition by the precursor alone, or a window's upper end, is therefore no sign that it's stable. In the other limit, if its carbon can also become graphite with no barrier, which may be too easy, the precursor alone first goes on depositing at 250 °C in rev-vdW-DF2.", "rev-vdW-DF2": 748.0, "r²SCAN+rVV10": 748.0, "optB88-vdW": 723.0, "RPBE": 698.0}, {"member": "Ru(chd)(CO)3", "note": "None up to 923 K in rev-vdW-DF2, r²SCAN+rVV10 and optB88-vdW. How much of it would form wasn't calculated. In the model all sites are alike, and each fragment and top has the best place that was found, so on this face every site can act as the step's edge, and the terraces have no paths of their own. As the precursor lands, a ligand already lets go of much of its hold on the metal, so its binding includes that, and its first barriers aren't those of the whole molecule. Whether a search finds such a form is partly chance, and can make similar precursors' binding differ by over 2 eV. The precursor's carbon has no sink in the model's main runs, so any that stays shuts the face, and limits the growth by assumption. A lack of deposition by the precursor alone, or a window's upper end, is therefore no sign that it's stable. In the other limit, if its carbon can also become graphite with no barrier, which may be too easy, the precursor alone first goes on depositing at 50 °C in rev-vdW-DF2."}, {"member": "Ru(cymene)(chd)", "note": "None up to 923 K in optB88-vdW. With shared crowding, none. How much of it would form wasn't calculated. In the model all sites are alike, and each fragment and top has the best place that was found, so on this face every site can act as the step's edge, and the terraces have no paths of their own. As the precursor lands, a ligand already lets go of much of its hold on the metal, so its binding includes that, and its first barriers aren't those of the whole molecule. Whether a search finds such a form is partly chance, and can make similar precursors' binding differ by over 2 eV. The precursor's carbon has no sink in the model's main runs, so any that stays shuts the face, and limits the growth by assumption. A lack of deposition by the precursor alone, or a window's upper end, is therefore no sign that it's stable. Growth counts as self-limited at 575 to 650 °C in rev-vdW-DF2, though it's unlimited at a lower temperature. Only thresholds tell the two apart, so it may still rise in step with the dose. At 325 °C in r²SCAN+rVV10, where no growth is given, Ru starts to deposit within 200 more cycles, though perhaps not as the pure film. A functional was run so long at one temperature at most, so growth may start late at others too.", "rev-vdW-DF2": 848.0, "r²SCAN+rVV10": 748.0, "RPBE": 523.0}, {"member": "Ru(dmbd)(CO)3", "note": "With shared crowding, 898 K. The cycles already deposit from 723 K in rev-vdW-DF2 (solid C), 773 K in r²SCAN+rVV10 (solid C) and 698 K in optB88-vdW (solid C), and only the favouring of that solid keeps this from counting. How much of it would form wasn't calculated. In the model all sites are alike, and each fragment and top has the best place that was found, so on this face every site can act as the step's edge, and the terraces have no paths of their own. As the precursor lands, a ligand already lets go of much of its hold on the metal, so its binding includes that, and its first barriers aren't those of the whole molecule. Whether a search finds such a form is partly chance, and can make similar precursors' binding differ by over 2 eV. The precursor's carbon has no sink in the model's main runs, so any that stays shuts the face, and limits the growth by assumption. A lack of deposition by the precursor alone, or a window's upper end, is therefore no sign that it's stable. In the other limit, if its carbon can also become graphite with no barrier, which may be too easy, the precursor alone first goes on depositing at 200 °C in rev-vdW-DF2.", "rev-vdW-DF2": 773.0, "r²SCAN+rVV10": 798.0, "optB88-vdW": 748.0, "RPBE": 673.0}, {"member": "Ru(dmpd)2", "note": "With shared crowding, 898 K. How much of it would form wasn't calculated. In the model all sites are alike, and each fragment and top has the best place that was found, so on this face every site can act as the step's edge, and the terraces have no paths of their own. As the precursor lands, a ligand already lets go of much of its hold on the metal, so its binding includes that, and its first barriers aren't those of the whole molecule. Whether a search finds such a form is partly chance, and can make similar precursors' binding differ by over 2 eV. The precursor's carbon has no sink in the model's main runs, so any that stays shuts the face, and limits the growth by assumption. A lack of deposition by the precursor alone, or a window's upper end, is therefore no sign that it's stable. In the other limit, if its carbon can also become graphite with no barrier, which may be too easy, the precursor alone first goes on depositing at 175 °C in rev-vdW-DF2.", "rev-vdW-DF2": 773.0, "r²SCAN+rVV10": 773.0, "optB88-vdW": 748.0, "RPBE": 698.0}, {"member": "Ru(tmm)(CO)3", "note": "With shared crowding, none. The cycles already deposit from 748 K in rev-vdW-DF2 (solid C), 798 K in r²SCAN+rVV10 (solid C) and 723 K in optB88-vdW (solid C), and only the favouring of that solid keeps this from counting. How much of it would form wasn't calculated. In the model all sites are alike, and each fragment and top has the best place that was found, so on this face every site can act as the step's edge, and the terraces have no paths of their own. As the precursor lands, a ligand already lets go of much of its hold on the metal, so its binding includes that, and its first barriers aren't those of the whole molecule. Whether a search finds such a form is partly chance, and can make similar precursors' binding differ by over 2 eV. The precursor's carbon has no sink in the model's main runs, so any that stays shuts the face, and limits the growth by assumption. A lack of deposition by the precursor alone, or a window's upper end, is therefore no sign that it's stable. In the other limit, if its carbon can also become graphite with no barrier, which may be too easy, the precursor alone first goes on depositing at 125 °C in rev-vdW-DF2.", "rev-vdW-DF2": 773.0, "r²SCAN+rVV10": 823.0, "optB88-vdW": 748.0, "RPBE": 698.0}, {"member": "RuCp2", "note": "With shared crowding, 898 K. The cycles already deposit from 748 K in rev-vdW-DF2 (solid C) and 723 K in optB88-vdW (solid C), and only the favouring of that solid keeps this from counting. How much of it would form wasn't calculated. In the model all sites are alike, and each fragment and top has the best place that was found, so on this face every site can act as the step's edge, and the terraces have no paths of their own. As the precursor lands, a ligand already lets go of much of its hold on the metal, so its binding includes that, and its first barriers aren't those of the whole molecule. Whether a search finds such a form is partly chance, and can make similar precursors' binding differ by over 2 eV. The precursor's carbon has no sink in the model's main runs, so any that stays shuts the face, and limits the growth by assumption. A lack of deposition by the precursor alone, or a window's upper end, is therefore no sign that it's stable. In the other limit, if its carbon can also become graphite with no barrier, which may be too easy, the precursor alone first goes on depositing at 300 °C in rev-vdW-DF2.", "rev-vdW-DF2": 773.0, "r²SCAN+rVV10": 773.0, "optB88-vdW": 748.0, "RPBE": 698.0}, {"member": "RuO4", "note": "None up to 923 K in RPBE. With shared crowding, none. The cycles already deposit from 498 K in r²SCAN+rVV10 (solid RuO2), and only the favouring of that solid keeps this from counting. How much of it would form wasn't calculated. At 300 °C rev-vdW-DF2 favours solid RuO2 after RuO4, by 0.37 eV an atom. The model keeps such atoms on top, for another dose to remove, so a real film may be less pure, or that solid. In the model all sites are alike, and each fragment and top has the best place that was found, so on this face every site can act as the step's edge, and the terraces have no paths of their own. RuO3 leaves as fast as its vapour pressure in the model allows at 425 to 650 °C in rev-vdW-DF2; 625 to 650 °C in r²SCAN+rVV10; 450 to 650 °C in optB88-vdW. That rate is an upper bound, and the pressure can be several powers of ten off, so any etching, onset or end of growth there is unsure. In rev-vdW-DF2 at 50 to 175 °C the cycles leave over 1.5 units of adsorbed oxide on each nm². It's crowded by its footprint, a rough rule on which the growth can depend strongly.", "r²SCAN+rVV10": 523.0, "optB88-vdW": 498.0}]}, {"quantity": "the lowest temperature at which the precursor by itself goes on depositing its metal, or a carbide, nitride, oxide or phosphide of it, in K", "methods_and_checks": ["Our own mean-field simulations of thermal ALD on one face of the film, every 25 °C from 50 to 650 °C, with rate constants from plane-wave DFT: rev-vdW-DF2's structures and vibrations, and each functional's single points. The model has only the film's own surface and buries free carbon only where a quantity says so, so it can miss the decomposition that ends a real window. It assumes that by-products never return, so that an uphill cycle can run, that a dose of Si or B limits itself, and that just one layer of a compound film can react in a cycle, and mixes freely. It also assumes that H and a co-reactant's own species don't crowd the precursor's, though in DFT's layers they do. Many windows rest on that, so a note gives rev-vdW-DF2's value with shared crowding where it differs. Each cycle has its own list of steps, whose choice can change a carbon-bearing precursor's growth hundreds of times, and decide whether there is any. A full layer can jam, since a step's products need their whole size in it, which can give a false lack of growth. Growth can be very sensitive to those sizes: making one residue 7% smaller cut one cycle's a hundredfold, and giving fragments that differ only in H their own sizes, in place of one, moved some onsets by over 200 K, in several functionals alike. Growth counts as the film's where it's near its composition, the precursor doesn't go on depositing with its residues, and no one foreign solid stays favoured, with over one atom a nm² of its foreign elements on the face, through all the doses (in unlimited growth, the precursor's) of the last cycle, or of most of the last ones where they swing. One usually is after some dose, so a real film may be impure. Growth doesn't count as self-limited where a longer dose of the precursor, or of a co-reactant with Al or Zn, was found to raise the deposit steeply, to several layers. All four functionals put every checked deposition from a halide, a carbonyl or RuO4 too far uphill, by about half of its enthalpy's mean size, so a lack of growth, or etching, may be false even where they agree. This model missed our pass mark against published processes (70% of each outcome right, and temperatures within 50 K, better than guessing their median and 75% in order). So did an earlier version, whose cases guided its changes. It ran at its own doses, on flat faces, and is fitted to no case, but wasn't built blind to any. Growth counted, self-limited or not, at any temperature that the paper tried, unless one foreign solid stayed favoured. The figures are rev-vdW-DF2's. Its new cases are too few for a pass. Of 6 processes that grew the metal, it grew it in 3, but all of those are just old cases with one more dose. In 6 that grew an oxide or a nitride, it grew no metal, but nothing else either. For 7 precursors, its temperatures of decomposition were a mean 219 K from the published ones (42% of the absolute temperature; +162 K with its sign), or 120 K (23%; +40 K) if their carbon can become graphite, against 85 K for guessing their median. Many of the published ones are only upper bounds, and one is disputed. On the old cases, which are no test of the changes, it grew the metal in 19 of the 24 that did (RPBE in 4, and rev-vdW-DF2 in 2 if every adsorbate crowds every other), and wrongly in 3 of the 11 that didn't. It was off by 78 K (16%; +58 K) in 18 lowest reported temperatures of growth, against 47 K for guessing, and by 267 K (50%; +255 K) in 8 of decomposition, or 126 K (24%; +37 K) with graphite, against 86 K. Temperatures outside 50 to 650 °C count as those ends, and without graphite 9 of the 15 precursors didn't decompose below 650 °C. Most of the processes that grew the metal burn the ligands of Ru, Rh or Ir, and none confirms the model's growth from a chloride, or of a silicide or an aluminide. The model also missed our pass mark on published processes for Co, Cu, Ni, Pt, W and four nitrides, with no silicide or aluminide among them. They were listed beforehand, but the model was then changed after runs on closely related cycles, and a few weren't calculated. In rev-vdW-DF2 it grew the metal in 13 of 15 that did (7 if every adsorbate crowds every other, and 4 in RPBE), though two of those were only a Cu precursor's own decomposition. The count stayed at 13 until more of nitrogen's steps were added, which made it 14, but that came after these results had been seen, so the gain is no test. It grew the metal in just 2 of 12 more that had been set aside as poorer tests. It grew a conducting nitride in 2 of 10 that did, and only from 450 °C. Of 28 that gave an oxide, another nitride or nothing, it wrongly grew the conductor in 11 (4 with that crowding), and nothing in 14. With O₂ or O₃ as the only co-reactant, all 12 processes of Co, Cu, Ni and W really gave oxides, but it gave the metal in 7. It was off by a mean 122 K (23% of the absolute temperature; +89 K with its sign) in 11 lowest reported temperatures of growth, most of all on the nitrides, against 79 K for guessing their median. In 11 temperatures of decomposition, many only bounds and none on Cu or Ni, it was off by 264 K (51%; +264 K), or 135 K (26%; +84 K) with graphite, against 66 K. Those figures count as 650 °C the 2 that didn't grow below that, and the 7 that didn't decompose (1 with graphite)."], "members": [{"member": "Ru(C2H5)Cp(CO)2", "note": "No temperature can be given in rev-vdW-DF2, r²SCAN+rVV10, optB88-vdW and RPBE. In the model all sites are alike, and each fragment and top has the best place that was found, so on this face every site can act as the step's edge, and the terraces have no paths of their own. As the precursor lands, a ligand already lets go of much of its hold on the metal, so its binding includes that, and its first barriers aren't those of the whole molecule. Whether a search finds such a form is partly chance, and can make similar precursors' binding differ by over 2 eV. The precursor's carbon has no sink in the model's main runs, so any that stays shuts the face, and limits the growth by assumption. A lack of deposition by the precursor alone, or a window's upper end, is therefore no sign that it's stable. In the other limit, if its carbon can also become graphite with no barrier, which may be too easy, the precursor alone first goes on depositing at 300 °C in rev-vdW-DF2."}, {"member": "Ru(C6H6)(chd)", "note": "No temperature can be given in rev-vdW-DF2, r²SCAN+rVV10, optB88-vdW and RPBE. In the model all sites are alike, and each fragment and top has the best place that was found, so on this face every site can act as the step's edge, and the terraces have no paths of their own. As the precursor lands, a ligand already lets go of much of its hold on the metal, so its binding includes that, and its first barriers aren't those of the whole molecule. Whether a search finds such a form is partly chance, and can make similar precursors' binding differ by over 2 eV. The precursor's carbon has no sink in the model's main runs, so any that stays shuts the face, and limits the growth by assumption. A lack of deposition by the precursor alone, or a window's upper end, is therefore no sign that it's stable. In the other limit, if its carbon can also become graphite with no barrier, which may be too easy, the precursor alone first goes on depositing at 300 °C in rev-vdW-DF2."}, {"member": "Ru(CH2CHCHCH2)(PhEt)", "note": "No temperature can be given in rev-vdW-DF2, r²SCAN+rVV10, optB88-vdW and RPBE. In the model all sites are alike, and each fragment and top has the best place that was found, so on this face every site can act as the step's edge, and the terraces have no paths of their own. As the precursor lands, a ligand already lets go of much of its hold on the metal, so its binding includes that, and its first barriers aren't those of the whole molecule. Whether a search finds such a form is partly chance, and can make similar precursors' binding differ by over 2 eV. The precursor's carbon has no sink in the model's main runs, so any that stays shuts the face, and limits the growth by assumption. A lack of deposition by the precursor alone, or a window's upper end, is therefore no sign that it's stable. In the other limit, if its carbon can also become graphite with no barrier, which may be too easy, the precursor alone first goes on depositing at 625 °C in rev-vdW-DF2."}, {"member": "Ru(EtCp)(dmpd)", "note": "No temperature can be given in rev-vdW-DF2, r²SCAN+rVV10, optB88-vdW and RPBE. In the model all sites are alike, and each fragment and top has the best place that was found, so on this face every site can act as the step's edge, and the terraces have no paths of their own. As the precursor lands, a ligand already lets go of much of its hold on the metal, so its binding includes that, and its first barriers aren't those of the whole molecule. Whether a search finds such a form is partly chance, and can make similar precursors' binding differ by over 2 eV. The precursor's carbon has no sink in the model's main runs, so any that stays shuts the face, and limits the growth by assumption. A lack of deposition by the precursor alone, or a window's upper end, is therefore no sign that it's stable. In the other limit, if its carbon can also become graphite with no barrier, which may be too easy, the precursor alone first goes on depositing at 275 °C in rev-vdW-DF2."}, {"member": "Ru(EtCp)2", "note": "No temperature can be given in rev-vdW-DF2, r²SCAN+rVV10, optB88-vdW and RPBE. In the model all sites are alike, and each fragment and top has the best place that was found, so on this face every site can act as the step's edge, and the terraces have no paths of their own. As the precursor lands, a ligand already lets go of much of its hold on the metal, so its binding includes that, and its first barriers aren't those of the whole molecule. Whether a search finds such a form is partly chance, and can make similar precursors' binding differ by over 2 eV. The precursor's carbon has no sink in the model's main runs, so any that stays shuts the face, and limits the growth by assumption. A lack of deposition by the precursor alone, or a window's upper end, is therefore no sign that it's stable. In the other limit, if its carbon can also become graphite with no barrier, which may be too easy, the precursor alone first goes on depositing at 300 °C in rev-vdW-DF2."}, {"member": "Ru(Me-amd)2(CO)2", "note": "No temperature can be given in rev-vdW-DF2, r²SCAN+rVV10 and optB88-vdW. With shared crowding, 348 K. In the model all sites are alike, and each fragment and top has the best place that was found, so on this face every site can act as the step's edge, and the terraces have no paths of their own. As the precursor lands, a ligand already lets go of much of its hold on the metal, so its binding includes that, and its first barriers aren't those of the whole molecule. Whether a search finds such a form is partly chance, and can make similar precursors' binding differ by over 2 eV. The precursor's carbon has no sink in the model's main runs, so any that stays shuts the face, and limits the growth by assumption. A lack of deposition by the precursor alone, or a window's upper end, is therefore no sign that it's stable. In the other limit, if its carbon can also become graphite with no barrier, which may be too easy, the precursor alone first goes on depositing at 125 °C in rev-vdW-DF2."}, {"member": "Ru(PhEt)(chd)", "note": "No temperature can be given in rev-vdW-DF2. In the model all sites are alike, and each fragment and top has the best place that was found, so on this face every site can act as the step's edge, and the terraces have no paths of their own. As the precursor lands, a ligand already lets go of much of its hold on the metal, so its binding includes that, and its first barriers aren't those of the whole molecule. Whether a search finds such a form is partly chance, and can make similar precursors' binding differ by over 2 eV. The precursor's carbon has no sink in the model's main runs, so any that stays shuts the face, and limits the growth by assumption. A lack of deposition by the precursor alone, or a window's upper end, is therefore no sign that it's stable. In the other limit, if its carbon can also become graphite with no barrier, which may be too easy, the precursor alone first goes on depositing at 275 °C in rev-vdW-DF2.", "optB88-vdW": 423.0}, {"member": "Ru(acac)2(CO)2", "note": "No temperature can be given in rev-vdW-DF2, r²SCAN+rVV10, optB88-vdW and RPBE. In the model all sites are alike, and each fragment and top has the best place that was found, so on this face every site can act as the step's edge, and the terraces have no paths of their own. The precursor's carbon has no sink in the model's main runs, so any that stays shuts the face, and limits the growth by assumption. A lack of deposition by the precursor alone, or a window's upper end, is therefore no sign that it's stable. In the other limit, if its carbon can also become graphite with no barrier, which may be too easy, the precursor alone first goes on depositing at 250 °C in rev-vdW-DF2."}, {"member": "Ru(acac)3", "note": "No temperature can be given in rev-vdW-DF2, r²SCAN+rVV10, optB88-vdW and RPBE. In the model all sites are alike, and each fragment and top has the best place that was found, so on this face every site can act as the step's edge, and the terraces have no paths of their own. As the precursor lands, a ligand already lets go of much of its hold on the metal, so its binding includes that, and its first barriers aren't those of the whole molecule. Whether a search finds such a form is partly chance, and can make similar precursors' binding differ by over 2 eV. The precursor's carbon has no sink in the model's main runs, so any that stays shuts the face, and limits the growth by assumption. A lack of deposition by the precursor alone, or a window's upper end, is therefore no sign that it's stable. In the other limit, if its carbon can also become graphite with no barrier, which may be too easy, the precursor alone first goes on depositing at 250 °C in rev-vdW-DF2."}, {"member": "Ru(chd)(CO)3", "note": "Perhaps lower in rev-vdW-DF2, optB88-vdW and RPBE. In the model all sites are alike, and each fragment and top has the best place that was found, so on this face every site can act as the step's edge, and the terraces have no paths of their own. As the precursor lands, a ligand already lets go of much of its hold on the metal, so its binding includes that, and its first barriers aren't those of the whole molecule. Whether a search finds such a form is partly chance, and can make similar precursors' binding differ by over 2 eV. The precursor's carbon has no sink in the model's main runs, so any that stays shuts the face, and limits the growth by assumption. A lack of deposition by the precursor alone, or a window's upper end, is therefore no sign that it's stable. In the other limit, if its carbon can also become graphite with no barrier, which may be too easy, the precursor alone first goes on depositing at 50 °C in rev-vdW-DF2.", "r²SCAN+rVV10": 348.0}, {"member": "Ru(cymene)(chd)", "note": "No temperature can be given in rev-vdW-DF2 and r²SCAN+rVV10. With shared crowding, 423 K. In the model all sites are alike, and each fragment and top has the best place that was found, so on this face every site can act as the step's edge, and the terraces have no paths of their own. As the precursor lands, a ligand already lets go of much of its hold on the metal, so its binding includes that, and its first barriers aren't those of the whole molecule. Whether a search finds such a form is partly chance, and can make similar precursors' binding differ by over 2 eV. The precursor's carbon has no sink in the model's main runs, so any that stays shuts the face, and limits the growth by assumption. A lack of deposition by the precursor alone, or a window's upper end, is therefore no sign that it's stable.", "optB88-vdW": 448.0}, {"member": "Ru(dmbd)(CO)3", "note": "No temperature can be given in rev-vdW-DF2, r²SCAN+rVV10, optB88-vdW and RPBE. In the model all sites are alike, and each fragment and top has the best place that was found, so on this face every site can act as the step's edge, and the terraces have no paths of their own. As the precursor lands, a ligand already lets go of much of its hold on the metal, so its binding includes that, and its first barriers aren't those of the whole molecule. Whether a search finds such a form is partly chance, and can make similar precursors' binding differ by over 2 eV. The precursor's carbon has no sink in the model's main runs, so any that stays shuts the face, and limits the growth by assumption. A lack of deposition by the precursor alone, or a window's upper end, is therefore no sign that it's stable. In the other limit, if its carbon can also become graphite with no barrier, which may be too easy, the precursor alone first goes on depositing at 200 °C in rev-vdW-DF2."}, {"member": "Ru(dmpd)2", "note": "No temperature can be given in rev-vdW-DF2, r²SCAN+rVV10, optB88-vdW and RPBE. In the model all sites are alike, and each fragment and top has the best place that was found, so on this face every site can act as the step's edge, and the terraces have no paths of their own. As the precursor lands, a ligand already lets go of much of its hold on the metal, so its binding includes that, and its first barriers aren't those of the whole molecule. Whether a search finds such a form is partly chance, and can make similar precursors' binding differ by over 2 eV. The precursor's carbon has no sink in the model's main runs, so any that stays shuts the face, and limits the growth by assumption. A lack of deposition by the precursor alone, or a window's upper end, is therefore no sign that it's stable. In the other limit, if its carbon can also become graphite with no barrier, which may be too easy, the precursor alone first goes on depositing at 175 °C in rev-vdW-DF2."}, {"member": "Ru(tmm)(CO)3", "note": "No temperature can be given in rev-vdW-DF2, r²SCAN+rVV10, optB88-vdW and RPBE. In the model all sites are alike, and each fragment and top has the best place that was found, so on this face every site can act as the step's edge, and the terraces have no paths of their own. As the precursor lands, a ligand already lets go of much of its hold on the metal, so its binding includes that, and its first barriers aren't those of the whole molecule. Whether a search finds such a form is partly chance, and can make similar precursors' binding differ by over 2 eV. The precursor's carbon has no sink in the model's main runs, so any that stays shuts the face, and limits the growth by assumption. A lack of deposition by the precursor alone, or a window's upper end, is therefore no sign that it's stable. In the other limit, if its carbon can also become graphite with no barrier, which may be too easy, the precursor alone first goes on depositing at 125 °C in rev-vdW-DF2."}, {"member": "RuCp2", "note": "No temperature can be given in rev-vdW-DF2, r²SCAN+rVV10, optB88-vdW and RPBE. In the model all sites are alike, and each fragment and top has the best place that was found, so on this face every site can act as the step's edge, and the terraces have no paths of their own. As the precursor lands, a ligand already lets go of much of its hold on the metal, so its binding includes that, and its first barriers aren't those of the whole molecule. Whether a search finds such a form is partly chance, and can make similar precursors' binding differ by over 2 eV. The precursor's carbon has no sink in the model's main runs, so any that stays shuts the face, and limits the growth by assumption. A lack of deposition by the precursor alone, or a window's upper end, is therefore no sign that it's stable. In the other limit, if its carbon can also become graphite with no barrier, which may be too easy, the precursor alone first goes on depositing at 300 °C in rev-vdW-DF2."}, {"member": "RuO4", "note": "None up to 923 K in RPBE. In the model all sites are alike, and each fragment and top has the best place that was found, so on this face every site can act as the step's edge, and the terraces have no paths of their own. RuO3 leaves as fast as its vapour pressure in the model allows at 425 to 650 °C in rev-vdW-DF2; 625 to 650 °C in r²SCAN+rVV10; 450 to 650 °C in optB88-vdW. That rate is an upper bound, and the pressure can be several powers of ten off, so any etching, onset or end of growth there is unsure. In rev-vdW-DF2 at 50 to 175 °C the cycles leave over 1.5 units of adsorbed oxide on each nm². It's crowded by its footprint, a rough rule on which the growth can depend strongly.", "rev-vdW-DF2": 648.0, "r²SCAN+rVV10": 698.0, "optB88-vdW": 648.0}]}, {"quantity": "the lowest temperature at which one dose of the precursor by itself leaves a C atom a nm² in broken ligands, in K", "methods_and_checks": ["Our own mean-field simulations of thermal ALD on one face of the film, every 25 °C from 50 to 650 °C, with rate constants from plane-wave DFT: rev-vdW-DF2's structures and vibrations, and each functional's single points. The model has only the film's own surface and buries free carbon only where a quantity says so, so it can miss the decomposition that ends a real window. It assumes that by-products never return, so that an uphill cycle can run, that a dose of Si or B limits itself, and that just one layer of a compound film can react in a cycle, and mixes freely. It also assumes that H and a co-reactant's own species don't crowd the precursor's, though in DFT's layers they do. Many windows rest on that, so a note gives rev-vdW-DF2's value with shared crowding where it differs. Each cycle has its own list of steps, whose choice can change a carbon-bearing precursor's growth hundreds of times, and decide whether there is any. A full layer can jam, since a step's products need their whole size in it, which can give a false lack of growth. Growth can be very sensitive to those sizes: making one residue 7% smaller cut one cycle's a hundredfold, and giving fragments that differ only in H their own sizes, in place of one, moved some onsets by over 200 K, in several functionals alike. Growth counts as the film's where it's near its composition, the precursor doesn't go on depositing with its residues, and no one foreign solid stays favoured, with over one atom a nm² of its foreign elements on the face, through all the doses (in unlimited growth, the precursor's) of the last cycle, or of most of the last ones where they swing. One usually is after some dose, so a real film may be impure. Growth doesn't count as self-limited where a longer dose of the precursor, or of a co-reactant with Al or Zn, was found to raise the deposit steeply, to several layers. All four functionals put every checked deposition from a halide, a carbonyl or RuO4 too far uphill, by about half of its enthalpy's mean size, so a lack of growth, or etching, may be false even where they agree. This model missed our pass mark against published processes (70% of each outcome right, and temperatures within 50 K, better than guessing their median and 75% in order). So did an earlier version, whose cases guided its changes. It ran at its own doses, on flat faces, and is fitted to no case, but wasn't built blind to any. Growth counted, self-limited or not, at any temperature that the paper tried, unless one foreign solid stayed favoured. The figures are rev-vdW-DF2's. Its new cases are too few for a pass. Of 6 processes that grew the metal, it grew it in 3, but all of those are just old cases with one more dose. In 6 that grew an oxide or a nitride, it grew no metal, but nothing else either. For 7 precursors, its temperatures of decomposition were a mean 219 K from the published ones (42% of the absolute temperature; +162 K with its sign), or 120 K (23%; +40 K) if their carbon can become graphite, against 85 K for guessing their median. Many of the published ones are only upper bounds, and one is disputed. On the old cases, which are no test of the changes, it grew the metal in 19 of the 24 that did (RPBE in 4, and rev-vdW-DF2 in 2 if every adsorbate crowds every other), and wrongly in 3 of the 11 that didn't. It was off by 78 K (16%; +58 K) in 18 lowest reported temperatures of growth, against 47 K for guessing, and by 267 K (50%; +255 K) in 8 of decomposition, or 126 K (24%; +37 K) with graphite, against 86 K. Temperatures outside 50 to 650 °C count as those ends, and without graphite 9 of the 15 precursors didn't decompose below 650 °C. Most of the processes that grew the metal burn the ligands of Ru, Rh or Ir, and none confirms the model's growth from a chloride, or of a silicide or an aluminide. The model also missed our pass mark on published processes for Co, Cu, Ni, Pt, W and four nitrides, with no silicide or aluminide among them. They were listed beforehand, but the model was then changed after runs on closely related cycles, and a few weren't calculated. In rev-vdW-DF2 it grew the metal in 13 of 15 that did (7 if every adsorbate crowds every other, and 4 in RPBE), though two of those were only a Cu precursor's own decomposition. The count stayed at 13 until more of nitrogen's steps were added, which made it 14, but that came after these results had been seen, so the gain is no test. It grew the metal in just 2 of 12 more that had been set aside as poorer tests. It grew a conducting nitride in 2 of 10 that did, and only from 450 °C. Of 28 that gave an oxide, another nitride or nothing, it wrongly grew the conductor in 11 (4 with that crowding), and nothing in 14. With O₂ or O₃ as the only co-reactant, all 12 processes of Co, Cu, Ni and W really gave oxides, but it gave the metal in 7. It was off by a mean 122 K (23% of the absolute temperature; +89 K with its sign) in 11 lowest reported temperatures of growth, most of all on the nitrides, against 79 K for guessing their median. In 11 temperatures of decomposition, many only bounds and none on Cu or Ni, it was off by 264 K (51%; +264 K), or 135 K (26%; +84 K) with graphite, against 66 K. Those figures count as 650 °C the 2 that didn't grow below that, and the 7 that didn't decompose (1 with graphite)."], "members": [{"member": "Ru(C2H5)Cp(CO)2", "note": "Perhaps lower in rev-vdW-DF2, r²SCAN+rVV10, optB88-vdW and RPBE. With shared crowding, 348 K. In the model all sites are alike, and each fragment and top has the best place that was found, so on this face every site can act as the step's edge, and the terraces have no paths of their own. As the precursor lands, a ligand already lets go of much of its hold on the metal, so its binding includes that, and its first barriers aren't those of the whole molecule. Whether a search finds such a form is partly chance, and can make similar precursors' binding differ by over 2 eV. The precursor's carbon has no sink in the model's main runs, so any that stays shuts the face, and limits the growth by assumption. A lack of deposition by the precursor alone, or a window's upper end, is therefore no sign that it's stable. In the other limit, if its carbon can also become graphite with no barrier, which may be too easy, the precursor alone first goes on depositing at 300 °C in rev-vdW-DF2."}, {"member": "Ru(C6H6)(chd)", "note": "Perhaps lower in rev-vdW-DF2, r²SCAN+rVV10 and optB88-vdW. In the model all sites are alike, and each fragment and top has the best place that was found, so on this face every site can act as the step's edge, and the terraces have no paths of their own. As the precursor lands, a ligand already lets go of much of its hold on the metal, so its binding includes that, and its first barriers aren't those of the whole molecule. Whether a search finds such a form is partly chance, and can make similar precursors' binding differ by over 2 eV. The precursor's carbon has no sink in the model's main runs, so any that stays shuts the face, and limits the growth by assumption. A lack of deposition by the precursor alone, or a window's upper end, is therefore no sign that it's stable. In the other limit, if its carbon can also become graphite with no barrier, which may be too easy, the precursor alone first goes on depositing at 300 °C in rev-vdW-DF2."}, {"member": "Ru(CH2CHCHCH2)(PhEt)", "note": "Perhaps lower in rev-vdW-DF2, r²SCAN+rVV10, optB88-vdW and RPBE. In the model all sites are alike, and each fragment and top has the best place that was found, so on this face every site can act as the step's edge, and the terraces have no paths of their own. As the precursor lands, a ligand already lets go of much of its hold on the metal, so its binding includes that, and its first barriers aren't those of the whole molecule. Whether a search finds such a form is partly chance, and can make similar precursors' binding differ by over 2 eV. The precursor's carbon has no sink in the model's main runs, so any that stays shuts the face, and limits the growth by assumption. A lack of deposition by the precursor alone, or a window's upper end, is therefore no sign that it's stable. In the other limit, if its carbon can also become graphite with no barrier, which may be too easy, the precursor alone first goes on depositing at 625 °C in rev-vdW-DF2."}, {"member": "Ru(EtCp)(dmpd)", "note": "Perhaps lower in rev-vdW-DF2, r²SCAN+rVV10, optB88-vdW and RPBE. In the model all sites are alike, and each fragment and top has the best place that was found, so on this face every site can act as the step's edge, and the terraces have no paths of their own. As the precursor lands, a ligand already lets go of much of its hold on the metal, so its binding includes that, and its first barriers aren't those of the whole molecule. Whether a search finds such a form is partly chance, and can make similar precursors' binding differ by over 2 eV. The precursor's carbon has no sink in the model's main runs, so any that stays shuts the face, and limits the growth by assumption. A lack of deposition by the precursor alone, or a window's upper end, is therefore no sign that it's stable. In the other limit, if its carbon can also become graphite with no barrier, which may be too easy, the precursor alone first goes on depositing at 275 °C in rev-vdW-DF2."}, {"member": "Ru(EtCp)2", "note": "Perhaps lower in rev-vdW-DF2, r²SCAN+rVV10 and optB88-vdW. In the model all sites are alike, and each fragment and top has the best place that was found, so on this face every site can act as the step's edge, and the terraces have no paths of their own. As the precursor lands, a ligand already lets go of much of its hold on the metal, so its binding includes that, and its first barriers aren't those of the whole molecule. Whether a search finds such a form is partly chance, and can make similar precursors' binding differ by over 2 eV. The precursor's carbon has no sink in the model's main runs, so any that stays shuts the face, and limits the growth by assumption. A lack of deposition by the precursor alone, or a window's upper end, is therefore no sign that it's stable. In the other limit, if its carbon can also become graphite with no barrier, which may be too easy, the precursor alone first goes on depositing at 300 °C in rev-vdW-DF2."}, {"member": "Ru(Me-amd)2(CO)2", "note": "Perhaps lower in rev-vdW-DF2, r²SCAN+rVV10, optB88-vdW and RPBE. In the model all sites are alike, and each fragment and top has the best place that was found, so on this face every site can act as the step's edge, and the terraces have no paths of their own. As the precursor lands, a ligand already lets go of much of its hold on the metal, so its binding includes that, and its first barriers aren't those of the whole molecule. Whether a search finds such a form is partly chance, and can make similar precursors' binding differ by over 2 eV. The precursor's carbon has no sink in the model's main runs, so any that stays shuts the face, and limits the growth by assumption. A lack of deposition by the precursor alone, or a window's upper end, is therefore no sign that it's stable. In the other limit, if its carbon can also become graphite with no barrier, which may be too easy, the precursor alone first goes on depositing at 125 °C in rev-vdW-DF2."}, {"member": "Ru(PhEt)(chd)", "note": "Perhaps lower in rev-vdW-DF2, r²SCAN+rVV10, optB88-vdW and RPBE. In the model all sites are alike, and each fragment and top has the best place that was found, so on this face every site can act as the step's edge, and the terraces have no paths of their own. As the precursor lands, a ligand already lets go of much of its hold on the metal, so its binding includes that, and its first barriers aren't those of the whole molecule. Whether a search finds such a form is partly chance, and can make similar precursors' binding differ by over 2 eV. The precursor's carbon has no sink in the model's main runs, so any that stays shuts the face, and limits the growth by assumption. A lack of deposition by the precursor alone, or a window's upper end, is therefore no sign that it's stable. In the other limit, if its carbon can also become graphite with no barrier, which may be too easy, the precursor alone first goes on depositing at 275 °C in rev-vdW-DF2."}, {"member": "Ru(acac)2(CO)2", "note": "Perhaps lower in rev-vdW-DF2, r²SCAN+rVV10, optB88-vdW and RPBE. In the model all sites are alike, and each fragment and top has the best place that was found, so on this face every site can act as the step's edge, and the terraces have no paths of their own. The precursor's carbon has no sink in the model's main runs, so any that stays shuts the face, and limits the growth by assumption. A lack of deposition by the precursor alone, or a window's upper end, is therefore no sign that it's stable. In the other limit, if its carbon can also become graphite with no barrier, which may be too easy, the precursor alone first goes on depositing at 250 °C in rev-vdW-DF2."}, {"member": "Ru(acac)3", "note": "Perhaps lower in rev-vdW-DF2, r²SCAN+rVV10, optB88-vdW and RPBE. In the model all sites are alike, and each fragment and top has the best place that was found, so on this face every site can act as the step's edge, and the terraces have no paths of their own. As the precursor lands, a ligand already lets go of much of its hold on the metal, so its binding includes that, and its first barriers aren't those of the whole molecule. Whether a search finds such a form is partly chance, and can make similar precursors' binding differ by over 2 eV. The precursor's carbon has no sink in the model's main runs, so any that stays shuts the face, and limits the growth by assumption. A lack of deposition by the precursor alone, or a window's upper end, is therefore no sign that it's stable. In the other limit, if its carbon can also become graphite with no barrier, which may be too easy, the precursor alone first goes on depositing at 250 °C in rev-vdW-DF2."}, {"member": "Ru(chd)(CO)3", "note": "In the model all sites are alike, and each fragment and top has the best place that was found, so on this face every site can act as the step's edge, and the terraces have no paths of their own. As the precursor lands, a ligand already lets go of much of its hold on the metal, so its binding includes that, and its first barriers aren't those of the whole molecule. Whether a search finds such a form is partly chance, and can make similar precursors' binding differ by over 2 eV. The precursor's carbon has no sink in the model's main runs, so any that stays shuts the face, and limits the growth by assumption. A lack of deposition by the precursor alone, or a window's upper end, is therefore no sign that it's stable. In the other limit, if its carbon can also become graphite with no barrier, which may be too easy, the precursor alone first goes on depositing at 50 °C in rev-vdW-DF2.", "rev-vdW-DF2": 348.0}, {"member": "Ru(cymene)(chd)", "note": "Perhaps lower in rev-vdW-DF2, r²SCAN+rVV10, optB88-vdW and RPBE. In the model all sites are alike, and each fragment and top has the best place that was found, so on this face every site can act as the step's edge, and the terraces have no paths of their own. As the precursor lands, a ligand already lets go of much of its hold on the metal, so its binding includes that, and its first barriers aren't those of the whole molecule. Whether a search finds such a form is partly chance, and can make similar precursors' binding differ by over 2 eV. The precursor's carbon has no sink in the model's main runs, so any that stays shuts the face, and limits the growth by assumption. A lack of deposition by the precursor alone, or a window's upper end, is therefore no sign that it's stable."}, {"member": "Ru(dmbd)(CO)3", "note": "Perhaps lower in rev-vdW-DF2, r²SCAN+rVV10, optB88-vdW and RPBE. In the model all sites are alike, and each fragment and top has the best place that was found, so on this face every site can act as the step's edge, and the terraces have no paths of their own. As the precursor lands, a ligand already lets go of much of its hold on the metal, so its binding includes that, and its first barriers aren't those of the whole molecule. Whether a search finds such a form is partly chance, and can make similar precursors' binding differ by over 2 eV. The precursor's carbon has no sink in the model's main runs, so any that stays shuts the face, and limits the growth by assumption. A lack of deposition by the precursor alone, or a window's upper end, is therefore no sign that it's stable. In the other limit, if its carbon can also become graphite with no barrier, which may be too easy, the precursor alone first goes on depositing at 200 °C in rev-vdW-DF2."}, {"member": "Ru(dmpd)2", "note": "Perhaps lower in rev-vdW-DF2, r²SCAN+rVV10, optB88-vdW and RPBE. In the model all sites are alike, and each fragment and top has the best place that was found, so on this face every site can act as the step's edge, and the terraces have no paths of their own. As the precursor lands, a ligand already lets go of much of its hold on the metal, so its binding includes that, and its first barriers aren't those of the whole molecule. Whether a search finds such a form is partly chance, and can make similar precursors' binding differ by over 2 eV. The precursor's carbon has no sink in the model's main runs, so any that stays shuts the face, and limits the growth by assumption. A lack of deposition by the precursor alone, or a window's upper end, is therefore no sign that it's stable. In the other limit, if its carbon can also become graphite with no barrier, which may be too easy, the precursor alone first goes on depositing at 175 °C in rev-vdW-DF2."}, {"member": "Ru(tmm)(CO)3", "note": "Perhaps lower in rev-vdW-DF2, r²SCAN+rVV10, optB88-vdW and RPBE. In the model all sites are alike, and each fragment and top has the best place that was found, so on this face every site can act as the step's edge, and the terraces have no paths of their own. As the precursor lands, a ligand already lets go of much of its hold on the metal, so its binding includes that, and its first barriers aren't those of the whole molecule. Whether a search finds such a form is partly chance, and can make similar precursors' binding differ by over 2 eV. The precursor's carbon has no sink in the model's main runs, so any that stays shuts the face, and limits the growth by assumption. A lack of deposition by the precursor alone, or a window's upper end, is therefore no sign that it's stable. In the other limit, if its carbon can also become graphite with no barrier, which may be too easy, the precursor alone first goes on depositing at 125 °C in rev-vdW-DF2."}, {"member": "RuCp2", "note": "Perhaps lower in rev-vdW-DF2, r²SCAN+rVV10, optB88-vdW and RPBE. In the model all sites are alike, and each fragment and top has the best place that was found, so on this face every site can act as the step's edge, and the terraces have no paths of their own. As the precursor lands, a ligand already lets go of much of its hold on the metal, so its binding includes that, and its first barriers aren't those of the whole molecule. Whether a search finds such a form is partly chance, and can make similar precursors' binding differ by over 2 eV. The precursor's carbon has no sink in the model's main runs, so any that stays shuts the face, and limits the growth by assumption. A lack of deposition by the precursor alone, or a window's upper end, is therefore no sign that it's stable. In the other limit, if its carbon can also become graphite with no barrier, which may be too easy, the precursor alone first goes on depositing at 300 °C in rev-vdW-DF2."}]}, {"quantity": "the lowest temperature at which the precursor by itself goes on depositing if its carbon can also become graphite with no barrier, in K", "methods_and_checks": ["Our own mean-field simulations of thermal ALD on one face of the film, every 25 °C from 50 to 650 °C, with rate constants from plane-wave DFT: rev-vdW-DF2's structures and vibrations, and each functional's single points. The model has only the film's own surface and buries free carbon only where a quantity says so, so it can miss the decomposition that ends a real window. It assumes that by-products never return, so that an uphill cycle can run, that a dose of Si or B limits itself, and that just one layer of a compound film can react in a cycle, and mixes freely. It also assumes that H and a co-reactant's own species don't crowd the precursor's, though in DFT's layers they do. Many windows rest on that, so a note gives rev-vdW-DF2's value with shared crowding where it differs. Each cycle has its own list of steps, whose choice can change a carbon-bearing precursor's growth hundreds of times, and decide whether there is any. A full layer can jam, since a step's products need their whole size in it, which can give a false lack of growth. Growth can be very sensitive to those sizes: making one residue 7% smaller cut one cycle's a hundredfold, and giving fragments that differ only in H their own sizes, in place of one, moved some onsets by over 200 K, in several functionals alike. Growth counts as the film's where it's near its composition, the precursor doesn't go on depositing with its residues, and no one foreign solid stays favoured, with over one atom a nm² of its foreign elements on the face, through all the doses (in unlimited growth, the precursor's) of the last cycle, or of most of the last ones where they swing. One usually is after some dose, so a real film may be impure. Growth doesn't count as self-limited where a longer dose of the precursor, or of a co-reactant with Al or Zn, was found to raise the deposit steeply, to several layers. All four functionals put every checked deposition from a halide, a carbonyl or RuO4 too far uphill, by about half of its enthalpy's mean size, so a lack of growth, or etching, may be false even where they agree. This model missed our pass mark against published processes (70% of each outcome right, and temperatures within 50 K, better than guessing their median and 75% in order). So did an earlier version, whose cases guided its changes. It ran at its own doses, on flat faces, and is fitted to no case, but wasn't built blind to any. Growth counted, self-limited or not, at any temperature that the paper tried, unless one foreign solid stayed favoured. The figures are rev-vdW-DF2's. Its new cases are too few for a pass. Of 6 processes that grew the metal, it grew it in 3, but all of those are just old cases with one more dose. In 6 that grew an oxide or a nitride, it grew no metal, but nothing else either. For 7 precursors, its temperatures of decomposition were a mean 219 K from the published ones (42% of the absolute temperature; +162 K with its sign), or 120 K (23%; +40 K) if their carbon can become graphite, against 85 K for guessing their median. Many of the published ones are only upper bounds, and one is disputed. On the old cases, which are no test of the changes, it grew the metal in 19 of the 24 that did (RPBE in 4, and rev-vdW-DF2 in 2 if every adsorbate crowds every other), and wrongly in 3 of the 11 that didn't. It was off by 78 K (16%; +58 K) in 18 lowest reported temperatures of growth, against 47 K for guessing, and by 267 K (50%; +255 K) in 8 of decomposition, or 126 K (24%; +37 K) with graphite, against 86 K. Temperatures outside 50 to 650 °C count as those ends, and without graphite 9 of the 15 precursors didn't decompose below 650 °C. Most of the processes that grew the metal burn the ligands of Ru, Rh or Ir, and none confirms the model's growth from a chloride, or of a silicide or an aluminide. The model also missed our pass mark on published processes for Co, Cu, Ni, Pt, W and four nitrides, with no silicide or aluminide among them. They were listed beforehand, but the model was then changed after runs on closely related cycles, and a few weren't calculated. In rev-vdW-DF2 it grew the metal in 13 of 15 that did (7 if every adsorbate crowds every other, and 4 in RPBE), though two of those were only a Cu precursor's own decomposition. The count stayed at 13 until more of nitrogen's steps were added, which made it 14, but that came after these results had been seen, so the gain is no test. It grew the metal in just 2 of 12 more that had been set aside as poorer tests. It grew a conducting nitride in 2 of 10 that did, and only from 450 °C. Of 28 that gave an oxide, another nitride or nothing, it wrongly grew the conductor in 11 (4 with that crowding), and nothing in 14. With O₂ or O₃ as the only co-reactant, all 12 processes of Co, Cu, Ni and W really gave oxides, but it gave the metal in 7. It was off by a mean 122 K (23% of the absolute temperature; +89 K with its sign) in 11 lowest reported temperatures of growth, most of all on the nitrides, against 79 K for guessing their median. In 11 temperatures of decomposition, many only bounds and none on Cu or Ni, it was off by 264 K (51%; +264 K), or 135 K (26%; +84 K) with graphite, against 66 K. Those figures count as 650 °C the 2 that didn't grow below that, and the 7 that didn't decompose (1 with graphite)."], "members": [{"member": "Ru(C2H5)Cp(CO)2", "note": "In the model all sites are alike, and each fragment and top has the best place that was found, so on this face every site can act as the step's edge, and the terraces have no paths of their own. As the precursor lands, a ligand already lets go of much of its hold on the metal, so its binding includes that, and its first barriers aren't those of the whole molecule. Whether a search finds such a form is partly chance, and can make similar precursors' binding differ by over 2 eV. The precursor's carbon has no sink in the model's main runs, so any that stays shuts the face, and limits the growth by assumption. A lack of deposition by the precursor alone, or a window's upper end, is therefore no sign that it's stable. In the other limit, if its carbon can also become graphite with no barrier, which may be too easy, the precursor alone first goes on depositing at 300 °C in rev-vdW-DF2.", "rev-vdW-DF2": 573.0, "r²SCAN+rVV10": 623.0, "optB88-vdW": 573.0}, {"member": "Ru(C6H6)(chd)", "note": "In the model all sites are alike, and each fragment and top has the best place that was found, so on this face every site can act as the step's edge, and the terraces have no paths of their own. As the precursor lands, a ligand already lets go of much of its hold on the metal, so its binding includes that, and its first barriers aren't those of the whole molecule. Whether a search finds such a form is partly chance, and can make similar precursors' binding differ by over 2 eV. The precursor's carbon has no sink in the model's main runs, so any that stays shuts the face, and limits the growth by assumption. A lack of deposition by the precursor alone, or a window's upper end, is therefore no sign that it's stable. In the other limit, if its carbon can also become graphite with no barrier, which may be too easy, the precursor alone first goes on depositing at 300 °C in rev-vdW-DF2.", "rev-vdW-DF2": 573.0, "r²SCAN+rVV10": 623.0, "optB88-vdW": 573.0, "RPBE": 498.0}, {"member": "Ru(CH2CHCHCH2)(PhEt)", "note": "No temperature can be given in r²SCAN+rVV10. With shared crowding, 423 K. In the model all sites are alike, and each fragment and top has the best place that was found, so on this face every site can act as the step's edge, and the terraces have no paths of their own. As the precursor lands, a ligand already lets go of much of its hold on the metal, so its binding includes that, and its first barriers aren't those of the whole molecule. Whether a search finds such a form is partly chance, and can make similar precursors' binding differ by over 2 eV. The precursor's carbon has no sink in the model's main runs, so any that stays shuts the face, and limits the growth by assumption. A lack of deposition by the precursor alone, or a window's upper end, is therefore no sign that it's stable. In the other limit, if its carbon can also become graphite with no barrier, which may be too easy, the precursor alone first goes on depositing at 625 °C in rev-vdW-DF2.", "rev-vdW-DF2": 898.0}, {"member": "Ru(EtCp)(dmpd)", "note": "In the model all sites are alike, and each fragment and top has the best place that was found, so on this face every site can act as the step's edge, and the terraces have no paths of their own. As the precursor lands, a ligand already lets go of much of its hold on the metal, so its binding includes that, and its first barriers aren't those of the whole molecule. Whether a search finds such a form is partly chance, and can make similar precursors' binding differ by over 2 eV. The precursor's carbon has no sink in the model's main runs, so any that stays shuts the face, and limits the growth by assumption. A lack of deposition by the precursor alone, or a window's upper end, is therefore no sign that it's stable. In the other limit, if its carbon can also become graphite with no barrier, which may be too easy, the precursor alone first goes on depositing at 275 °C in rev-vdW-DF2.", "r²SCAN+rVV10": 598.0, "optB88-vdW": 573.0}, {"member": "Ru(EtCp)2", "note": "In the model all sites are alike, and each fragment and top has the best place that was found, so on this face every site can act as the step's edge, and the terraces have no paths of their own. As the precursor lands, a ligand already lets go of much of its hold on the metal, so its binding includes that, and its first barriers aren't those of the whole molecule. Whether a search finds such a form is partly chance, and can make similar precursors' binding differ by over 2 eV. The precursor's carbon has no sink in the model's main runs, so any that stays shuts the face, and limits the growth by assumption. A lack of deposition by the precursor alone, or a window's upper end, is therefore no sign that it's stable. In the other limit, if its carbon can also become graphite with no barrier, which may be too easy, the precursor alone first goes on depositing at 300 °C in rev-vdW-DF2.", "rev-vdW-DF2": 573.0, "r²SCAN+rVV10": 623.0, "optB88-vdW": 573.0, "RPBE": 773.0}, {"member": "Ru(Me-amd)2(CO)2", "note": "With shared crowding, 348 K. In the model all sites are alike, and each fragment and top has the best place that was found, so on this face every site can act as the step's edge, and the terraces have no paths of their own. As the precursor lands, a ligand already lets go of much of its hold on the metal, so its binding includes that, and its first barriers aren't those of the whole molecule. Whether a search finds such a form is partly chance, and can make similar precursors' binding differ by over 2 eV. The precursor's carbon has no sink in the model's main runs, so any that stays shuts the face, and limits the growth by assumption. A lack of deposition by the precursor alone, or a window's upper end, is therefore no sign that it's stable. In the other limit, if its carbon can also become graphite with no barrier, which may be too easy, the precursor alone first goes on depositing at 125 °C in rev-vdW-DF2.", "r²SCAN+rVV10": 423.0, "optB88-vdW": 448.0}, {"member": "Ru(PhEt)(chd)", "note": "In the model all sites are alike, and each fragment and top has the best place that was found, so on this face every site can act as the step's edge, and the terraces have no paths of their own. As the precursor lands, a ligand already lets go of much of its hold on the metal, so its binding includes that, and its first barriers aren't those of the whole molecule. Whether a search finds such a form is partly chance, and can make similar precursors' binding differ by over 2 eV. The precursor's carbon has no sink in the model's main runs, so any that stays shuts the face, and limits the growth by assumption. A lack of deposition by the precursor alone, or a window's upper end, is therefore no sign that it's stable. In the other limit, if its carbon can also become graphite with no barrier, which may be too easy, the precursor alone first goes on depositing at 275 °C in rev-vdW-DF2.", "optB88-vdW": 423.0}, {"member": "Ru(acac)2(CO)2", "note": "No temperature can be given in RPBE. In the model all sites are alike, and each fragment and top has the best place that was found, so on this face every site can act as the step's edge, and the terraces have no paths of their own. The precursor's carbon has no sink in the model's main runs, so any that stays shuts the face, and limits the growth by assumption. A lack of deposition by the precursor alone, or a window's upper end, is therefore no sign that it's stable. In the other limit, if its carbon can also become graphite with no barrier, which may be too easy, the precursor alone first goes on depositing at 250 °C in rev-vdW-DF2.", "rev-vdW-DF2": 523.0, "optB88-vdW": 523.0}, {"member": "Ru(acac)3", "note": "No temperature can be given in RPBE. In the model all sites are alike, and each fragment and top has the best place that was found, so on this face every site can act as the step's edge, and the terraces have no paths of their own. As the precursor lands, a ligand already lets go of much of its hold on the metal, so its binding includes that, and its first barriers aren't those of the whole molecule. Whether a search finds such a form is partly chance, and can make similar precursors' binding differ by over 2 eV. The precursor's carbon has no sink in the model's main runs, so any that stays shuts the face, and limits the growth by assumption. A lack of deposition by the precursor alone, or a window's upper end, is therefore no sign that it's stable. In the other limit, if its carbon can also become graphite with no barrier, which may be too easy, the precursor alone first goes on depositing at 250 °C in rev-vdW-DF2.", "rev-vdW-DF2": 523.0, "optB88-vdW": 523.0}, {"member": "Ru(chd)(CO)3", "note": "Perhaps lower in rev-vdW-DF2, optB88-vdW and RPBE. In the model all sites are alike, and each fragment and top has the best place that was found, so on this face every site can act as the step's edge, and the terraces have no paths of their own. As the precursor lands, a ligand already lets go of much of its hold on the metal, so its binding includes that, and its first barriers aren't those of the whole molecule. Whether a search finds such a form is partly chance, and can make similar precursors' binding differ by over 2 eV. The precursor's carbon has no sink in the model's main runs, so any that stays shuts the face, and limits the growth by assumption. A lack of deposition by the precursor alone, or a window's upper end, is therefore no sign that it's stable. In the other limit, if its carbon can also become graphite with no barrier, which may be too easy, the precursor alone first goes on depositing at 50 °C in rev-vdW-DF2.", "r²SCAN+rVV10": 348.0}, {"member": "Ru(cymene)(chd)", "note": "With shared crowding, 423 K. In the model all sites are alike, and each fragment and top has the best place that was found, so on this face every site can act as the step's edge, and the terraces have no paths of their own. As the precursor lands, a ligand already lets go of much of its hold on the metal, so its binding includes that, and its first barriers aren't those of the whole molecule. Whether a search finds such a form is partly chance, and can make similar precursors' binding differ by over 2 eV. The precursor's carbon has no sink in the model's main runs, so any that stays shuts the face, and limits the growth by assumption. A lack of deposition by the precursor alone, or a window's upper end, is therefore no sign that it's stable.", "rev-vdW-DF2": 498.0, "optB88-vdW": 448.0}, {"member": "Ru(dmbd)(CO)3", "note": "With shared crowding, 448 K. In the model all sites are alike, and each fragment and top has the best place that was found, so on this face every site can act as the step's edge, and the terraces have no paths of their own. As the precursor lands, a ligand already lets go of much of its hold on the metal, so its binding includes that, and its first barriers aren't those of the whole molecule. Whether a search finds such a form is partly chance, and can make similar precursors' binding differ by over 2 eV. The precursor's carbon has no sink in the model's main runs, so any that stays shuts the face, and limits the growth by assumption. A lack of deposition by the precursor alone, or a window's upper end, is therefore no sign that it's stable. In the other limit, if its carbon can also become graphite with no barrier, which may be too easy, the precursor alone first goes on depositing at 200 °C in rev-vdW-DF2.", "r²SCAN+rVV10": 498.0}, {"member": "Ru(dmpd)2", "note": "In the model all sites are alike, and each fragment and top has the best place that was found, so on this face every site can act as the step's edge, and the terraces have no paths of their own. As the precursor lands, a ligand already lets go of much of its hold on the metal, so its binding includes that, and its first barriers aren't those of the whole molecule. Whether a search finds such a form is partly chance, and can make similar precursors' binding differ by over 2 eV. The precursor's carbon has no sink in the model's main runs, so any that stays shuts the face, and limits the growth by assumption. A lack of deposition by the precursor alone, or a window's upper end, is therefore no sign that it's stable. In the other limit, if its carbon can also become graphite with no barrier, which may be too easy, the precursor alone first goes on depositing at 175 °C in rev-vdW-DF2.", "rev-vdW-DF2": 448.0, "r²SCAN+rVV10": 498.0}, {"member": "Ru(tmm)(CO)3", "note": "In the model all sites are alike, and each fragment and top has the best place that was found, so on this face every site can act as the step's edge, and the terraces have no paths of their own. As the precursor lands, a ligand already lets go of much of its hold on the metal, so its binding includes that, and its first barriers aren't those of the whole molecule. Whether a search finds such a form is partly chance, and can make similar precursors' binding differ by over 2 eV. The precursor's carbon has no sink in the model's main runs, so any that stays shuts the face, and limits the growth by assumption. A lack of deposition by the precursor alone, or a window's upper end, is therefore no sign that it's stable. In the other limit, if its carbon can also become graphite with no barrier, which may be too easy, the precursor alone first goes on depositing at 125 °C in rev-vdW-DF2.", "r²SCAN+rVV10": 423.0}, {"member": "RuCp2", "note": "In the model all sites are alike, and each fragment and top has the best place that was found, so on this face every site can act as the step's edge, and the terraces have no paths of their own. As the precursor lands, a ligand already lets go of much of its hold on the metal, so its binding includes that, and its first barriers aren't those of the whole molecule. Whether a search finds such a form is partly chance, and can make similar precursors' binding differ by over 2 eV. The precursor's carbon has no sink in the model's main runs, so any that stays shuts the face, and limits the growth by assumption. A lack of deposition by the precursor alone, or a window's upper end, is therefore no sign that it's stable. In the other limit, if its carbon can also become graphite with no barrier, which may be too easy, the precursor alone first goes on depositing at 300 °C in rev-vdW-DF2.", "rev-vdW-DF2": 573.0, "r²SCAN+rVV10": 623.0, "optB88-vdW": 573.0, "RPBE": 573.0}]}, {"quantity": "the width of the film's window of self-limited growth up to 400 °C, in K (25 for each temperature in it)", "methods_and_checks": ["Our own mean-field simulations of thermal ALD on one face of the film, every 25 °C from 50 to 650 °C, with rate constants from plane-wave DFT: rev-vdW-DF2's structures and vibrations, and each functional's single points. The model has only the film's own surface and buries free carbon only where a quantity says so, so it can miss the decomposition that ends a real window. It assumes that by-products never return, so that an uphill cycle can run, that a dose of Si or B limits itself, and that just one layer of a compound film can react in a cycle, and mixes freely. It also assumes that H and a co-reactant's own species don't crowd the precursor's, though in DFT's layers they do. Many windows rest on that, so a note gives rev-vdW-DF2's value with shared crowding where it differs. Each cycle has its own list of steps, whose choice can change a carbon-bearing precursor's growth hundreds of times, and decide whether there is any. A full layer can jam, since a step's products need their whole size in it, which can give a false lack of growth. Growth can be very sensitive to those sizes: making one residue 7% smaller cut one cycle's a hundredfold, and giving fragments that differ only in H their own sizes, in place of one, moved some onsets by over 200 K, in several functionals alike. Growth counts as the film's where it's near its composition, the precursor doesn't go on depositing with its residues, and no one foreign solid stays favoured, with over one atom a nm² of its foreign elements on the face, through all the doses (in unlimited growth, the precursor's) of the last cycle, or of most of the last ones where they swing. One usually is after some dose, so a real film may be impure. Growth doesn't count as self-limited where a longer dose of the precursor, or of a co-reactant with Al or Zn, was found to raise the deposit steeply, to several layers. All four functionals put every checked deposition from a halide, a carbonyl or RuO4 too far uphill, by about half of its enthalpy's mean size, so a lack of growth, or etching, may be false even where they agree. This model missed our pass mark against published processes (70% of each outcome right, and temperatures within 50 K, better than guessing their median and 75% in order). So did an earlier version, whose cases guided its changes. It ran at its own doses, on flat faces, and is fitted to no case, but wasn't built blind to any. Growth counted, self-limited or not, at any temperature that the paper tried, unless one foreign solid stayed favoured. The figures are rev-vdW-DF2's. Its new cases are too few for a pass. Of 6 processes that grew the metal, it grew it in 3, but all of those are just old cases with one more dose. In 6 that grew an oxide or a nitride, it grew no metal, but nothing else either. For 7 precursors, its temperatures of decomposition were a mean 219 K from the published ones (42% of the absolute temperature; +162 K with its sign), or 120 K (23%; +40 K) if their carbon can become graphite, against 85 K for guessing their median. Many of the published ones are only upper bounds, and one is disputed. On the old cases, which are no test of the changes, it grew the metal in 19 of the 24 that did (RPBE in 4, and rev-vdW-DF2 in 2 if every adsorbate crowds every other), and wrongly in 3 of the 11 that didn't. It was off by 78 K (16%; +58 K) in 18 lowest reported temperatures of growth, against 47 K for guessing, and by 267 K (50%; +255 K) in 8 of decomposition, or 126 K (24%; +37 K) with graphite, against 86 K. Temperatures outside 50 to 650 °C count as those ends, and without graphite 9 of the 15 precursors didn't decompose below 650 °C. Most of the processes that grew the metal burn the ligands of Ru, Rh or Ir, and none confirms the model's growth from a chloride, or of a silicide or an aluminide. The model also missed our pass mark on published processes for Co, Cu, Ni, Pt, W and four nitrides, with no silicide or aluminide among them. They were listed beforehand, but the model was then changed after runs on closely related cycles, and a few weren't calculated. In rev-vdW-DF2 it grew the metal in 13 of 15 that did (7 if every adsorbate crowds every other, and 4 in RPBE), though two of those were only a Cu precursor's own decomposition. The count stayed at 13 until more of nitrogen's steps were added, which made it 14, but that came after these results had been seen, so the gain is no test. It grew the metal in just 2 of 12 more that had been set aside as poorer tests. It grew a conducting nitride in 2 of 10 that did, and only from 450 °C. Of 28 that gave an oxide, another nitride or nothing, it wrongly grew the conductor in 11 (4 with that crowding), and nothing in 14. With O₂ or O₃ as the only co-reactant, all 12 processes of Co, Cu, Ni and W really gave oxides, but it gave the metal in 7. It was off by a mean 122 K (23% of the absolute temperature; +89 K with its sign) in 11 lowest reported temperatures of growth, most of all on the nitrides, against 79 K for guessing their median. In 11 temperatures of decomposition, many only bounds and none on Cu or Ni, it was off by 264 K (51%; +264 K), or 135 K (26%; +84 K) with graphite, against 66 K. Those figures count as 650 °C the 2 that didn't grow below that, and the 7 that didn't decompose (1 with graphite)."], "members": [{"member": "Ru(C2H5)Cp(CO)2", "note": "In the model all sites are alike, and each fragment and top has the best place that was found, so on this face every site can act as the step's edge, and the terraces have no paths of their own. As the precursor lands, a ligand already lets go of much of its hold on the metal, so its binding includes that, and its first barriers aren't those of the whole molecule. Whether a search finds such a form is partly chance, and can make similar precursors' binding differ by over 2 eV. The precursor's carbon has no sink in the model's main runs, so any that stays shuts the face, and limits the growth by assumption. A lack of deposition by the precursor alone, or a window's upper end, is therefore no sign that it's stable. In the other limit, if its carbon can also become graphite with no barrier, which may be too easy, the precursor alone first goes on depositing at 300 °C in rev-vdW-DF2.", "rev-vdW-DF2": 0.0, "r²SCAN+rVV10": 0.0, "optB88-vdW": 0.0}, {"member": "Ru(C6H6)(chd)", "note": "In the model all sites are alike, and each fragment and top has the best place that was found, so on this face every site can act as the step's edge, and the terraces have no paths of their own. As the precursor lands, a ligand already lets go of much of its hold on the metal, so its binding includes that, and its first barriers aren't those of the whole molecule. Whether a search finds such a form is partly chance, and can make similar precursors' binding differ by over 2 eV. The precursor's carbon has no sink in the model's main runs, so any that stays shuts the face, and limits the growth by assumption. A lack of deposition by the precursor alone, or a window's upper end, is therefore no sign that it's stable. In the other limit, if its carbon can also become graphite with no barrier, which may be too easy, the precursor alone first goes on depositing at 300 °C in rev-vdW-DF2.", "rev-vdW-DF2": 0.0, "r²SCAN+rVV10": 0.0, "optB88-vdW": 0.0}, {"member": "Ru(CH2CHCHCH2)(PhEt)", "note": "In the model all sites are alike, and each fragment and top has the best place that was found, so on this face every site can act as the step's edge, and the terraces have no paths of their own. As the precursor lands, a ligand already lets go of much of its hold on the metal, so its binding includes that, and its first barriers aren't those of the whole molecule. Whether a search finds such a form is partly chance, and can make similar precursors' binding differ by over 2 eV. The precursor's carbon has no sink in the model's main runs, so any that stays shuts the face, and limits the growth by assumption. A lack of deposition by the precursor alone, or a window's upper end, is therefore no sign that it's stable. In the other limit, if its carbon can also become graphite with no barrier, which may be too easy, the precursor alone first goes on depositing at 625 °C in rev-vdW-DF2. At 500 °C in r²SCAN+rVV10 the cycles don't settle, but swing, and their mean is given. Such swings need the model's uniform layer, and may not be real.", "rev-vdW-DF2": 0.0, "r²SCAN+rVV10": 0.0, "optB88-vdW": 0.0}, {"member": "Ru(EtCp)(dmpd)", "note": "In the model all sites are alike, and each fragment and top has the best place that was found, so on this face every site can act as the step's edge, and the terraces have no paths of their own. As the precursor lands, a ligand already lets go of much of its hold on the metal, so its binding includes that, and its first barriers aren't those of the whole molecule. Whether a search finds such a form is partly chance, and can make similar precursors' binding differ by over 2 eV. The precursor's carbon has no sink in the model's main runs, so any that stays shuts the face, and limits the growth by assumption. A lack of deposition by the precursor alone, or a window's upper end, is therefore no sign that it's stable. In the other limit, if its carbon can also become graphite with no barrier, which may be too easy, the precursor alone first goes on depositing at 275 °C in rev-vdW-DF2.", "rev-vdW-DF2": 0.0, "r²SCAN+rVV10": 0.0, "optB88-vdW": 0.0}, {"member": "Ru(EtCp)2", "note": "In the model all sites are alike, and each fragment and top has the best place that was found, so on this face every site can act as the step's edge, and the terraces have no paths of their own. As the precursor lands, a ligand already lets go of much of its hold on the metal, so its binding includes that, and its first barriers aren't those of the whole molecule. Whether a search finds such a form is partly chance, and can make similar precursors' binding differ by over 2 eV. The precursor's carbon has no sink in the model's main runs, so any that stays shuts the face, and limits the growth by assumption. A lack of deposition by the precursor alone, or a window's upper end, is therefore no sign that it's stable. In the other limit, if its carbon can also become graphite with no barrier, which may be too easy, the precursor alone first goes on depositing at 300 °C in rev-vdW-DF2.", "rev-vdW-DF2": 0.0, "r²SCAN+rVV10": 0.0, "optB88-vdW": 0.0}, {"member": "Ru(Me-amd)2(CO)2", "note": "In the model all sites are alike, and each fragment and top has the best place that was found, so on this face every site can act as the step's edge, and the terraces have no paths of their own. As the precursor lands, a ligand already lets go of much of its hold on the metal, so its binding includes that, and its first barriers aren't those of the whole molecule. Whether a search finds such a form is partly chance, and can make similar precursors' binding differ by over 2 eV. The precursor's carbon has no sink in the model's main runs, so any that stays shuts the face, and limits the growth by assumption. A lack of deposition by the precursor alone, or a window's upper end, is therefore no sign that it's stable. In the other limit, if its carbon can also become graphite with no barrier, which may be too easy, the precursor alone first goes on depositing at 125 °C in rev-vdW-DF2. Growth counts as self-limited at 375 to 650 °C in rev-vdW-DF2; 75 to 125 and 325 to 650 °C in optB88-vdW; 275 to 650 °C in RPBE, though it's unlimited at a lower temperature. Only thresholds tell the two apart, so it may still rise in step with the dose. At 125 °C in optB88-vdW the cycles don't settle, but swing, and their mean is given. Such swings need the model's uniform layer, and may not be real.", "rev-vdW-DF2": 0.0, "r²SCAN+rVV10": 0.0, "optB88-vdW": 0.0}, {"member": "Ru(PhEt)(chd)", "note": "In the model all sites are alike, and each fragment and top has the best place that was found, so on this face every site can act as the step's edge, and the terraces have no paths of their own. As the precursor lands, a ligand already lets go of much of its hold on the metal, so its binding includes that, and its first barriers aren't those of the whole molecule. Whether a search finds such a form is partly chance, and can make similar precursors' binding differ by over 2 eV. The precursor's carbon has no sink in the model's main runs, so any that stays shuts the face, and limits the growth by assumption. A lack of deposition by the precursor alone, or a window's upper end, is therefore no sign that it's stable. In the other limit, if its carbon can also become graphite with no barrier, which may be too easy, the precursor alone first goes on depositing at 275 °C in rev-vdW-DF2. Only thresholds tell the two apart, so it may still rise in step with the dose. At 500 °C in r²SCAN+rVV10 the cycles don't settle, but swing, and their mean is given. Such swings need the model's uniform layer, and may not be real.", "rev-vdW-DF2": 0.0, "r²SCAN+rVV10": 0.0, "optB88-vdW": 0.0}, {"member": "Ru(acac)2(CO)2", "note": "In the model all sites are alike, and each fragment and top has the best place that was found, so on this face every site can act as the step's edge, and the terraces have no paths of their own. The precursor's carbon has no sink in the model's main runs, so any that stays shuts the face, and limits the growth by assumption. A lack of deposition by the precursor alone, or a window's upper end, is therefore no sign that it's stable. In the other limit, if its carbon can also become graphite with no barrier, which may be too easy, the precursor alone first goes on depositing at 250 °C in rev-vdW-DF2.", "rev-vdW-DF2": 0.0, "r²SCAN+rVV10": 0.0, "optB88-vdW": 0.0}, {"member": "Ru(acac)3", "note": "In the model all sites are alike, and each fragment and top has the best place that was found, so on this face every site can act as the step's edge, and the terraces have no paths of their own. As the precursor lands, a ligand already lets go of much of its hold on the metal, so its binding includes that, and its first barriers aren't those of the whole molecule. Whether a search finds such a form is partly chance, and can make similar precursors' binding differ by over 2 eV. The precursor's carbon has no sink in the model's main runs, so any that stays shuts the face, and limits the growth by assumption. A lack of deposition by the precursor alone, or a window's upper end, is therefore no sign that it's stable. In the other limit, if its carbon can also become graphite with no barrier, which may be too easy, the precursor alone first goes on depositing at 250 °C in rev-vdW-DF2.", "rev-vdW-DF2": 0.0, "r²SCAN+rVV10": 0.0, "optB88-vdW": 0.0}, {"member": "Ru(chd)(CO)3", "note": "In the model all sites are alike, and each fragment and top has the best place that was found, so on this face every site can act as the step's edge, and the terraces have no paths of their own. As the precursor lands, a ligand already lets go of much of its hold on the metal, so its binding includes that, and its first barriers aren't those of the whole molecule. Whether a search finds such a form is partly chance, and can make similar precursors' binding differ by over 2 eV. The precursor's carbon has no sink in the model's main runs, so any that stays shuts the face, and limits the growth by assumption. A lack of deposition by the precursor alone, or a window's upper end, is therefore no sign that it's stable. In the other limit, if its carbon can also become graphite with no barrier, which may be too easy, the precursor alone first goes on depositing at 50 °C in rev-vdW-DF2.", "rev-vdW-DF2": 0.0, "r²SCAN+rVV10": 0.0, "optB88-vdW": 0.0}, {"member": "Ru(cymene)(chd)", "note": "In the model all sites are alike, and each fragment and top has the best place that was found, so on this face every site can act as the step's edge, and the terraces have no paths of their own. As the precursor lands, a ligand already lets go of much of its hold on the metal, so its binding includes that, and its first barriers aren't those of the whole molecule. Whether a search finds such a form is partly chance, and can make similar precursors' binding differ by over 2 eV. The precursor's carbon has no sink in the model's main runs, so any that stays shuts the face, and limits the growth by assumption. A lack of deposition by the precursor alone, or a window's upper end, is therefore no sign that it's stable. Growth counts as self-limited at 575 to 650 °C in rev-vdW-DF2, though it's unlimited at a lower temperature. Only thresholds tell the two apart, so it may still rise in step with the dose. At 325 °C in r²SCAN+rVV10, where no growth is given, Ru starts to deposit within 200 more cycles, though perhaps not as the pure film. A functional was run so long at one temperature at most, so growth may start late at others too.", "rev-vdW-DF2": 0.0, "r²SCAN+rVV10": 0.0, "optB88-vdW": 0.0}, {"member": "Ru(dmbd)(CO)3", "note": "In the model all sites are alike, and each fragment and top has the best place that was found, so on this face every site can act as the step's edge, and the terraces have no paths of their own. As the precursor lands, a ligand already lets go of much of its hold on the metal, so its binding includes that, and its first barriers aren't those of the whole molecule. Whether a search finds such a form is partly chance, and can make similar precursors' binding differ by over 2 eV. The precursor's carbon has no sink in the model's main runs, so any that stays shuts the face, and limits the growth by assumption. A lack of deposition by the precursor alone, or a window's upper end, is therefore no sign that it's stable. In the other limit, if its carbon can also become graphite with no barrier, which may be too easy, the precursor alone first goes on depositing at 200 °C in rev-vdW-DF2.", "rev-vdW-DF2": 0.0, "r²SCAN+rVV10": 0.0, "optB88-vdW": 0.0}, {"member": "Ru(dmpd)2", "note": "In the model all sites are alike, and each fragment and top has the best place that was found, so on this face every site can act as the step's edge, and the terraces have no paths of their own. As the precursor lands, a ligand already lets go of much of its hold on the metal, so its binding includes that, and its first barriers aren't those of the whole molecule. Whether a search finds such a form is partly chance, and can make similar precursors' binding differ by over 2 eV. The precursor's carbon has no sink in the model's main runs, so any that stays shuts the face, and limits the growth by assumption. A lack of deposition by the precursor alone, or a window's upper end, is therefore no sign that it's stable. In the other limit, if its carbon can also become graphite with no barrier, which may be too easy, the precursor alone first goes on depositing at 175 °C in rev-vdW-DF2.", "rev-vdW-DF2": 0.0, "r²SCAN+rVV10": 0.0, "optB88-vdW": 0.0}, {"member": "Ru(tmm)(CO)3", "note": "In the model all sites are alike, and each fragment and top has the best place that was found, so on this face every site can act as the step's edge, and the terraces have no paths of their own. As the precursor lands, a ligand already lets go of much of its hold on the metal, so its binding includes that, and its first barriers aren't those of the whole molecule. Whether a search finds such a form is partly chance, and can make similar precursors' binding differ by over 2 eV. The precursor's carbon has no sink in the model's main runs, so any that stays shuts the face, and limits the growth by assumption. A lack of deposition by the precursor alone, or a window's upper end, is therefore no sign that it's stable. In the other limit, if its carbon can also become graphite with no barrier, which may be too easy, the precursor alone first goes on depositing at 125 °C in rev-vdW-DF2.", "rev-vdW-DF2": 0.0, "r²SCAN+rVV10": 0.0, "optB88-vdW": 0.0}, {"member": "RuCp2", "note": "In the model all sites are alike, and each fragment and top has the best place that was found, so on this face every site can act as the step's edge, and the terraces have no paths of their own. As the precursor lands, a ligand already lets go of much of its hold on the metal, so its binding includes that, and its first barriers aren't those of the whole molecule. Whether a search finds such a form is partly chance, and can make similar precursors' binding differ by over 2 eV. The precursor's carbon has no sink in the model's main runs, so any that stays shuts the face, and limits the growth by assumption. A lack of deposition by the precursor alone, or a window's upper end, is therefore no sign that it's stable. In the other limit, if its carbon can also become graphite with no barrier, which may be too easy, the precursor alone first goes on depositing at 300 °C in rev-vdW-DF2.", "rev-vdW-DF2": 0.0, "r²SCAN+rVV10": 0.0, "optB88-vdW": 0.0}, {"member": "RuO4", "note": "With shared crowding, 0 K. At 300 °C rev-vdW-DF2 favours solid RuO2 after RuO4, by 0.37 eV an atom. The model keeps such atoms on top, for another dose to remove, so a real film may be less pure, or that solid. In the model all sites are alike, and each fragment and top has the best place that was found, so on this face every site can act as the step's edge, and the terraces have no paths of their own. RuO3 leaves as fast as its vapour pressure in the model allows at 425 to 650 °C in rev-vdW-DF2; 625 to 650 °C in r²SCAN+rVV10; 450 to 650 °C in optB88-vdW. That rate is an upper bound, and the pressure can be several powers of ten off, so any etching, onset or end of growth there is unsure. In rev-vdW-DF2 at 50 to 175 °C the cycles leave over 1.5 units of adsorbed oxide on each nm². It's crowded by its footprint, a rough rule on which the growth can depend strongly.", "r²SCAN+rVV10": 175.0, "optB88-vdW": 175.0}]}]}